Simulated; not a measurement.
{"formula": "MgB2S4", "space_group": "P2_1/c", "property": "effective masses", "method": {"name": "r²SCAN without spin–orbit coupling or phonons, as the bare bands' conductivity masses, averaged over each edge's carriers at 300 K", "program": "The DFT code and BoltzTraP2 26.3.1", "known_error": "In our tests against HSE06 with spin–orbit coupling, r²SCAN's mean masses were 8% off for the electrons of 12 semiconductors and 13% off for the holes of nine, which were mostly too light."}, "notes": ["A carrier's mass is the harmonic mean over directions.", "The distance to the next band is the least at one k-point, among the states within 0.1 eV of the edge.", "Coordinates of k are in the reciprocal axes of the conventional cell.", "The remaining notes are on the crystal's structure and ground state.", "The gap in r²SCAN is typically 20 to 30% too narrow, by our tests."], "caution": "The crystal's structure or ground state is in some doubt; see the notes after the results.", "values": {"electron_mass_mₑ": 1.3, "electron_masses_by_direction_mₑ": {"at 11° from [101]": 0.83, "at 10° from [10−1]": 1.2, "along b": 5.2}, "electron_density_of_states_mass_mₑ": 2.8, "effective_density_of_conduction_states_at_300_K_per_cm3": 1.2e+20, "conduction_bottom_at": "near k = (0.25, 0, −0.17)", "distance_to_the_next_conduction_band_eV": 0.0, "hole_mass_mₑ": 1.5, "hole_masses_by_direction_mₑ": {"along b": 0.83, "at 12° from [101]": 1.8, "at 13° from [10−1]": 3.4}, "hole_density_of_states_mass_mₑ": 2.7, "effective_density_of_valence_states_at_300_K_per_cm3": 1.1e+20, "valence_top_at": "near k = (0.32, 0, −0.3)", "distance_to_the_next_valence_band_eV": 0.0}, "structure": {"cell": {"a": 6.071, "b": 14.557, "c": 6.133, "beta": 112.87}, "sites": [["Mg", "4e", 0.051, 0.1564, 0.2606], ["B", "4e", 0.45, 0.7275, 0.8793], ["B", "4e", 0.423, 0.0782, 0.888], ["S", "4e", 0.2448, 0.7413, 0.054], ["S", "4e", 0.266, 0.5341, 0.4045], ["S", "4e", 0.2954, 0.1833, 0.9978], ["S", "4e", 0.5769, 0.6058, 0.9168]], "relaxed_in": "r²SCAN", "starting_structure": "a guess, made by putting other elements into another crystal's structure, and relaxing or resizing it with learned potentials"}, "ground_state": {"method": "r²SCAN", "program": "dft", "energy_above_hull_meV_per_atom": 61, "magnetic_order": "none"}, "notes_on_the_results": {"notes": ["The remaining notes are on the crystal's structure and ground state.", "The crystal's relaxation moved far from the starting structure."]}, "run_times": {"this_property": ["r²SCAN single point with band energies, 6 runs (28 atoms, 20 k-points): from 11 s (bands at 39 k-points) to 45 s (bands at 239 k-points) on 16 vCPUs (AMD EPYC), summing to 3.1 min.", "r²SCAN single point with band energies (28 atoms, 20 k-points, bands at 2 k-points): 13 s on 4 vCPUs (AMD EPYC).", "BoltzTraP2, band interpolation and Boltzmann transport (28 atoms, 8 bands, 630 irreducible k-points): 16 s on 4 vCPUs (AMD EPYC).", "Together these used 51 vCPU-minutes."]}}